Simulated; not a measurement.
{"series": "Ordered monolayers: R = phenyl; Si–H* + R–C≡CH → Si–CH=CHR*", "what_changes": "the face", "about": "These values are gathered from the members' own records, and the series may have further members that aren't given here. A pair of members is compared in the methods that have both. The methods disagree on it if two put it in opposite orders, each by more than any stated margin, and it's otherwise too close to tell if one is within that margin. Signs are counted likewise. A percentage is null where the mean size is within the margin. Agreement between methods doesn't show that they're right.", "quantities": [{"quantity": "the energy of the equation, per molecule, in eV", "methods_and_checks": ["Plane-wave PAW DFT in VASP 6.6.1, at 0 K with no vibrations. rev-vdW-DF2 relaxed the structures, and r²SCAN+rVV10, optB88-vdW and BEEF-vdW are single points on those. Each member's value is that of its density nearest to close packing, of up to three, leaving out any so crowded that a sparser layer is over 0.1 eV lower per molecule and lower even per area, and if possible any with an unbound molecule. Its note gives that density, which also moves its values. These calculations missed our marks against measured monolayers, as their changes of work function are off by 69 to 87%, mostly too negative, and their energies are unchecked. A second, harder search of 55 random layers found a packing over 0.1 eV lower for 3 of them, by up to 0.3 eV (16%). It moved their changes of work function, which depend strongly on the packing, by about 0.14 eV (12%) on average, and by up to 1.6 eV."], "members": [{"member": "Si(100)-(2×1), with one H on each dimer atom", "note": "At 3.38 molecules per nm².", "rev-vdW-DF2": -2.43, "r²SCAN+rVV10": -2.54, "optB88-vdW": -2.54, "BEEF-vdW": -2.15}, {"member": "Si(110), with one H on each top Si atom", "note": "At 3.19 molecules per nm².", "rev-vdW-DF2": -2.38, "r²SCAN+rVV10": -2.5, "optB88-vdW": -2.49, "BEEF-vdW": -2.1}, {"member": "Si(111), with one H on each top Si atom", "note": "At 3.91 molecules per nm².", "rev-vdW-DF2": -2.47, "r²SCAN+rVV10": -2.58, "optB88-vdW": -2.58, "BEEF-vdW": -2.26}], "agreement": {"margin": 0.1, "all methods": {"on_each_member's_sign": {"agree": 3, "disagree": 0}, "on_each_pair's_order": {"agree": 0, "disagree": 0, "too_close_to_tell": 3}}, "r²SCAN+rVV10 against rev-vdW-DF2": {"on_each_member's_sign": {"agree": 3, "disagree": 0}, "on_each_pair's_order": {"agree": 0, "disagree": 0, "too_close_to_tell": 3}, "mean_difference": -0.113, "mean_absolute_difference_as_percent_of_the_mean_size": 4.7, "mean_absolute_difference_in_changes_between_members_as_percent_of_their_mean_size": null}, "optB88-vdW against rev-vdW-DF2": {"on_each_member's_sign": {"agree": 3, "disagree": 0}, "on_each_pair's_order": {"agree": 0, "disagree": 0, "too_close_to_tell": 3}, "mean_difference": -0.11, "mean_absolute_difference_as_percent_of_the_mean_size": 4.5, "mean_absolute_difference_in_changes_between_members_as_percent_of_their_mean_size": null}, "BEEF-vdW against rev-vdW-DF2": {"on_each_member's_sign": {"agree": 3, "disagree": 0}, "on_each_pair's_order": {"agree": 0, "disagree": 0, "too_close_to_tell": 3}, "mean_difference": 0.257, "mean_absolute_difference_as_percent_of_the_mean_size": 10.6, "mean_absolute_difference_in_changes_between_members_as_percent_of_their_mean_size": null}}}, {"quantity": "the change of work function, in eV", "methods_and_checks": ["Plane-wave PAW DFT in VASP 6.6.1, at 0 K with no vibrations. rev-vdW-DF2 relaxed the structures, and r²SCAN+rVV10, optB88-vdW and BEEF-vdW are single points on those. Each member's value is that of its density nearest to close packing, of up to three, leaving out any so crowded that a sparser layer is over 0.1 eV lower per molecule and lower even per area, and if possible any with an unbound molecule. Its note gives that density, which also moves its values. These calculations missed our marks against measured monolayers, as their changes of work function are off by 69 to 87%, mostly too negative, and their energies are unchecked. A second, harder search of 55 random layers found a packing over 0.1 eV lower for 3 of them, by up to 0.3 eV (16%). It moved their changes of work function, which depend strongly on the packing, by about 0.14 eV (12%) on average, and by up to 1.6 eV."], "members": [{"member": "Si(100)-(2×1), with one H on each dimer atom", "note": "At 3.38 molecules per nm².", "rev-vdW-DF2": -0.88, "r²SCAN+rVV10": -0.9, "optB88-vdW": -0.88, "BEEF-vdW": -0.88}, {"member": "Si(110), with one H on each top Si atom", "note": "At 3.19 molecules per nm².", "rev-vdW-DF2": -0.66, "r²SCAN+rVV10": -0.68, "optB88-vdW": -0.67, "BEEF-vdW": -0.65}, {"member": "Si(111), with one H on each top Si atom", "note": "At 3.91 molecules per nm².", "rev-vdW-DF2": -0.93, "r²SCAN+rVV10": -0.94, "optB88-vdW": -0.93, "BEEF-vdW": -0.92}], "agreement": {"margin": 0.3, "all methods": {"on_each_member's_sign": {"agree": 3, "disagree": 0}, "on_each_pair's_order": {"agree": 0, "disagree": 0, "too_close_to_tell": 3}}, "r²SCAN+rVV10 against rev-vdW-DF2": {"on_each_member's_sign": {"agree": 3, "disagree": 0}, "on_each_pair's_order": {"agree": 0, "disagree": 0, "too_close_to_tell": 3}, "mean_difference": -0.0167, "mean_absolute_difference_as_percent_of_the_mean_size": 2.0, "mean_absolute_difference_in_changes_between_members_as_percent_of_their_mean_size": null}, "optB88-vdW against rev-vdW-DF2": {"on_each_member's_sign": {"agree": 3, "disagree": 0}, "on_each_pair's_order": {"agree": 0, "disagree": 0, "too_close_to_tell": 3}, "mean_difference": -0.00333, "mean_absolute_difference_as_percent_of_the_mean_size": 0.4, "mean_absolute_difference_in_changes_between_members_as_percent_of_their_mean_size": null}, "BEEF-vdW against rev-vdW-DF2": {"on_each_member's_sign": {"agree": 3, "disagree": 0}, "on_each_pair's_order": {"agree": 0, "disagree": 0, "too_close_to_tell": 3}, "mean_difference": 0.00667, "mean_absolute_difference_as_percent_of_the_mean_size": 0.8, "mean_absolute_difference_in_changes_between_members_as_percent_of_their_mean_size": null}}}]}